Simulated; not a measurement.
{"formula": "Sc4Cu3Ag", "space_group": "P4/mmm", "property": "Bader charges", "method": {"name": "r²SCAN, with Bader's analysis of the density", "program": "our DFT code", "known_error": "In our tests on over 100 crystals, our DFT code's and VASP's mean charges of an element differed by 0.01 e in the median, and by about 0.3 e at most, in perchlorates, where our DFT code's match a calculation with all the electrons."}, "notes": ["A Bader charge is not an oxidation state: in a salt it's usually smaller, and in an alloy it also counts how the atoms share the space.", "Our own script averages the atoms' charges, and gives any maximum of the density on a bond between two like atoms of a non-metal or metalloid to those atoms.", "Electrons between the atoms, as in an electride, count as an atom's unless the density has a maximum there."], "structure": {"cell": {"a": 3.266, "c": 13.267}, "sites": [["Sc", "2g", 0, 0, 0.1211], ["Sc", "2g", 0, 0, 0.3615], ["Cu", "1c", 0.5, 0.5, 0], ["Cu", "2h", 0.5, 0.5, 0.2421], ["Ag", "1d", 0.5, 0.5, 0.5]], "relaxed_in": "r²SCAN", "starting_structure": "a guess, made by putting other elements into another crystal's structure, and relaxing or resizing it with learned potentials"}, "values": {"mean_charges_e": {"Sc": 1.5, "Cu": -1.53, "Ag": -1.42}, "mean_basin_volumes_Å3": {"Sc": 11.8, "Cu": 22.7, "Ag": 26.5}}, "ground_state": {"method": "r²SCAN", "program": "our DFT code", "energy_above_hull_meV_per_atom": 2, "magnetic_order": "none"}, "run_times": {"this_property": ["Our DFT code, r²SCAN single point with Bader charges (8 atoms, 676 k-points): 23 s on 4 vCPUs (AMD EPYC)."]}}